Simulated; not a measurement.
{"formula": "AgSnP14", "space_group": "Pnma", "property": "electric field gradients and quadrupole couplings", "method": {"name": "r²SCAN", "program": "dft", "known_error": "In our tests on 74 crystals, 83 quadrupole couplings of various elements lay typically 10% from the measured ones, and within 25% four times in five, though small ones can be far off."}, "notes": ["The gradients are for atoms at rest. Vzz is the tensor's principal value of largest size. A site's number counts its element's sites in the structure's order.", "Spin–orbit coupling is left out, which can move the gradients at and beside Sn. In our tests it moved some heavy elements' by next to nothing, and Bi's in Bi₂Se₃ by over half."], "structure": {"cell": {"a": 13.189, "b": 9.788, "c": 10.883}, "sites": [["Ag", "4c", 0.1789, 0.25, -0.0018], ["Sn", "4c", 0.3407, 0.25, 0.3811], ["P", "4c", 0.0365, 0.25, 0.162], ["P", "4c", 0.0818, 0.25, 0.5975], ["P", "4c", 0.3294, 0.25, 0.1398], ["P", "4c", 0.4459, 0.25, 0.7787], ["P", "8d", 0.0256, 0.5766, 0.1539], ["P", "8d", 0.0654, 0.0817, 0.2902], ["P", "8d", 0.0734, 0.5803, 0.5827], ["P", "8d", 0.1401, 0.0538, 0.8577], ["P", "8d", 0.1755, 0.0772, 0.6619]], "relaxed_in": "r²SCAN", "starting_structure": "a guess, made by putting other elements into another crystal's structure, and relaxing or resizing it with learned potentials"}, "values": {"sites": {"Ag": {"Vzz_1e21_V_per_m2": -5.38, "asymmetry": 0.77, "Vzz_axis": "at 51° to its shortest bond (to P)"}, "Sn": {"Vzz_1e21_V_per_m2": -16.3, "asymmetry": 0.46}, "P1": {"Vzz_1e21_V_per_m2": -7.86, "asymmetry": 0.47}, "P2": {"Vzz_1e21_V_per_m2": -8.54, "asymmetry": 0.32}, "P3": {"Vzz_1e21_V_per_m2": -7.68, "asymmetry": 0.39}, "P4": {"Vzz_1e21_V_per_m2": -9.64, "asymmetry": 0.25}, "P5": {"Vzz_1e21_V_per_m2": -9.71, "asymmetry": 0.13}, "P6": {"Vzz_1e21_V_per_m2": -8.41, "asymmetry": 0.25}, "P7": {"Vzz_1e21_V_per_m2": -7.12, "asymmetry": 0.31}, "P8": {"Vzz_1e21_V_per_m2": 6.85, "asymmetry": 0.15}, "P9": {"Vzz_1e21_V_per_m2": -9.51, "asymmetry": 0.15}}}, "ground_state": {"method": "r²SCAN", "program": "dft", "energy_above_hull_meV_per_atom": 12, "magnetic_order": "none"}, "notes_on_the_results": {"notes": ["By Löwdin's projections, Ag's d orbitals hold 9.79 electrons, and dxy + dx²−y² − (dxz + dyz)/2 − dz² is +0.03, with z along the axis of Vzz. These counts move charge from anions to cations, so they compare only between sites with like neighbours, and to about 0.03 electron. A positive imbalance makes Vzz more positive, but uneven p orbitals, which aren't counted, often outweigh it.", "At Sn, P1, P2, P3, P4, P5, P6, P7, P8 and P9, a coarser mesh of k-points may change the gradient by up to a quarter, or by 0.04 × 10²¹ V/m² where it is small.", "The remaining notes are on the crystal's structure and ground state.", "The ground state's Fermi level lies about 0.3 eV below a gap of about 1.3 eV, with 4 holes between them for every 64 atoms."]}, "run_times": {"this_property": ["r²SCAN single point with electric field gradients, 2 runs (64 atoms): 45 s (54 k-points) and 56 s (72 k-points) on 16 vCPUs (AMD EPYC).", "r²SCAN single point (64 atoms, 72 k-points): 78 s on 16 vCPUs (AMD EPYC).", "Together these used 48 vCPU-minutes."]}}